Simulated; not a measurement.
{"property": "nucleation of a metal on a surface: a small cluster, flat against heaped", "metal": "Sb", "atoms": 6, "substrate": "monolayer WSe₂", "series": ["Sb clusters on monolayer WSe₂, by the number of atoms", "Clusters of 6 atoms on monolayer WSe₂, by the metal", "Clusters of 6 Sb atoms, by the substrate"], "slab": "It's one free-standing layer. Its cell has 48 atoms.", "method": "Plane-wave PAW DFT in our DFT code, with a dipole correction, a 2×2 k-mesh and 0.03 eV of Gaussian smearing, from which the energies are extrapolated to none. r²SCAN+rVV10 (cutoff 450 eV) chose the structures. PBEsol (420 eV) and rev-vdW-DF2 (420 eV) relaxed those again wherever they give a value, with no wider search. Each of these has its own lattice constant. HSE06+D3(BJ) (420 eV) gives single points on r²SCAN+rVV10's structures. In our DFT code each final energy had a search for lower electronic states with collinear spins, which doesn't try every magnetic order. There is no spin–orbit, zero-point or thermal term, and no vibrations were calculated. The free atom is in each method's lowest state, which needn't be the real atom's.", "search": "The learned potentials PET-MAD-S v1.6.0 and PET-OMat-S v1.0.0 (with D3) and a third one relaxed 490 random, grown and altered starts, and any that split or came within 4.3 Å of its periodic image was dropped. r²SCAN+rVV10 at 450 eV on a 1×1 k-mesh shifted off Γ began to relax 21 of their low structures, and went on with 7, of which 4 had the full settings. A potential also chose some of the relaxations' steps, but every structure here ends on DFT's own forces (at most 0.06 eV/Å, or 0.08 in the other relaxed methods).", "definitions": "A cluster is heaped if an atom sits on top of others, or stands over 1.2 Å above one and clearly further from the slab, so an upright one counts. Any other is called flat, and can be tilted, puckered or even three-dimensional. Either may be a saddle. One under which a bond of the slab has parted counts apart, as reacted. Reactions, alloying and defects weren't searched for. But for their difference, the energies are of the lower of flat and heaped, and a positive binding is a gain.", "known_errors": "This method missed our own marks against measurements. In r²SCAN+rVV10, dimers' binding on metals had a median error of 47% (0.09 eV; always guessing the measured median gives 34%), too strong in 6 of 14, with the right sign in 10 of 11 changes over 0.1 eV. Lone atoms' binding, nearly all on metals, had a median error of 26% (0.53 eV; always guessing the measured median gives 15%), too strong in 21 of 26, with the right sign in 48 of 62 changes over 0.1 eV. Whether the flat cluster of six is the lower gave the observed wetting in 50 of 59 pairs, and wrongly said 'wets' in 9 and 'does not wet' in 0, while guessing that metals alone are wetted gets 50. No nitride, silica or passivated face was among these. A search of twice the effort from another seed, on 25 random pairs of this sort, ended over 0.1 eV lower for 8 of 129 structures and as much higher for 1 (by at most 1.2 eV, or 11% of that one's binding against free atoms). It found 6 forms that the first hadn't, and missed 3. With a denser mesh (and a metal one layer thicker) or a wider sheet, the binding per atom of 12 clusters of four against free atoms moved by at most 0.09 eV (2%). Heaped less flat moved by at most 0.11 eV (10% of its mean size), but for one case whose new search missed the lowest heap, by 2.0 eV.", "note": "Its flat form's atoms differ in height by 1.1 Å, so that form isn't a level layer.", "energies_eV": {"heaped less flat, for the whole cluster (positive if flat is lower)": {"r²SCAN+rVV10": -1.9, "PBEsol": -1.87, "rev-vdW-DF2": -1.64, "HSE06+D3(BJ)": -1.85}, "binding per atom, against lone adatoms": {"r²SCAN+rVV10": 2.11, "PBEsol": 2.41, "rev-vdW-DF2": 2.21, "HSE06+D3(BJ)": 2.07}, "binding of the last atom, against a lone adatom": {"r²SCAN+rVV10": 2.58, "PBEsol": 2.96, "rev-vdW-DF2": 2.7}, "binding per atom, against free atoms": {"r²SCAN+rVV10": 2.36, "PBEsol": 2.65, "rev-vdW-DF2": 2.52, "HSE06+D3(BJ)": 2.56}, "binding against two clusters, of 4 and 2 atoms": {"r²SCAN+rVV10": 1.35, "PBEsol": 1.47, "rev-vdW-DF2": 1.18, "HSE06+D3(BJ)": 1.5}, "binding against two clusters, of 3 and 3 atoms": {"r²SCAN+rVV10": 2.57, "PBEsol": 2.86, "rev-vdW-DF2": 2.48}}, "agreement_on_the_sign": {"heaped less flat, for the whole cluster (positive if flat is lower)": "all 4 methods agree", "binding per atom, against lone adatoms": "all 4 methods agree"}, "structures_in_r²SCAN+rVV10": {"surface_cell_ang": [[13.2, 0.0], [6.6, 11.43]], "flat": {"shape": "three-dimensional", "raised_atoms": 0, "distances_between_neighbours_ang": [2.66, 2.66, 2.68, 2.95, 2.95, 2.95, 2.96], "each_atom's_nearest_in_the_slab_ang": ["Se 4.50", "Se 3.44", "Se 4.04", "Se 4.24", "Se 3.48", "Se 3.59"], "heights_over_the_clean_slab's_highest_atom_but_H_ang": [4.22, 3.12, 3.85, 3.98, 3.25, 3.3], "largest_move_of_a_slab_atom_but_H_ang": 0.01, "bader_charge_e": 0.11, "atoms'_Hirshfeld_moments_muB": [0.0, 0.0, 0.4, 0.4, -0.3, -0.3], "moment_of_the_cell_muB": 0.0, "highest_filled_and_lowest_empty_level_on_the_mesh_from_the_vacuum_eV": [-5.2, -4.04], "binding_within_the_cluster_lifted_off_and_frozen_eV": 11.19, "binding_of_that_frozen_cluster_to_the_slab_eV": 1.06, "distance_to_its_periodic_image_ang": 7.0, "atoms_from_its_middle_ang": ["Sb -0.68 -0.99 0.60", "Sb 0.71 1.02 -0.50", "Sb -1.63 2.67 0.23", "Sb 3.06 -0.55 0.36", "Sb -3.04 0.50 -0.37", "Sb 1.58 -2.65 -0.32"], "nearest_slab_atoms_ang": ["Se 1.22 -0.32 -3.63", "Se -2.09 -0.31 -3.62", "Se 2.87 -3.17 -3.63", "Se -0.44 2.55 -3.62", "Se -0.44 -3.17 -3.62", "Se -3.74 2.55 -3.62"]}, "heaped": {"shape": "three-dimensional", "raised_atoms": 2, "distances_between_neighbours_ang": [2.85, 2.85, 2.87, 2.87, 2.87, 2.87, 2.88, 2.9, 2.9], "each_atom's_nearest_in_the_slab_ang": ["Se 3.70", "Se 6.08", "Se 3.73", "Se 3.71", "Se 6.08", "Se 3.74"], "heights_over_the_clean_slab's_highest_atom_but_H_ang": [3.41, 5.9, 3.41, 3.42, 5.9, 3.42], "largest_move_of_a_slab_atom_but_H_ang": 0.01, "bader_charge_e": 0.09, "atoms'_Hirshfeld_moments_muB": [0.0, 0.0, 0.0, 0.0, 0.0, 0.0], "moment_of_the_cell_muB": 0.0, "highest_filled_and_lowest_empty_level_on_the_mesh_from_the_vacuum_eV": [-5.34, -3.49], "binding_within_the_cluster_lifted_off_and_frozen_eV": 13.29, "binding_of_that_frozen_cluster_to_the_slab_eV": 0.87, "distance_to_its_periodic_image_ang": 9.3, "atoms_from_its_middle_ang": ["Sb 1.46 1.41 -0.83", "Sb 0.04 1.44 1.66", "Sb 1.39 -1.48 -0.83", "Sb -1.47 -1.41 -0.83", "Sb -0.03 -1.44 1.66", "Sb -1.39 1.48 -0.83"], "nearest_slab_atoms_ang": ["Se 1.63 0.01 -4.25", "Se -1.67 0.01 -4.25", "Se -0.02 -2.86 -4.25", "Se -0.02 2.87 -4.25", "Se 3.28 2.86 -4.25", "Se 3.28 -2.85 -4.25", "Se -3.32 -2.86 -4.25", "Se -3.31 2.86 -4.25"]}}, "states_in_HSE06+D3(BJ)": {"flat": {"moment_of_the_cell_muB": 0.0, "highest_filled_and_lowest_empty_level_on_the_mesh_from_the_vacuum_eV": [-5.33, -3.87]}, "heaped": {"moment_of_the_cell_muB": 0.0, "highest_filled_and_lowest_empty_level_on_the_mesh_from_the_vacuum_eV": [-5.52, -3.27]}, "clean slab": {"band_edges_from_the_vacuum_on_a_3x3_mesh_through_Gamma_eV": [-5.48, -3.44]}, "D3's_part_of_heaped_less_flat_which_can_jump_with_coordination_eV": 0.36}, "lone_adatom": {"binding_against_the_free_atom_eV": {"r²SCAN+rVV10": 0.25, "PBEsol": 0.24, "rev-vdW-DF2": 0.3, "HSE06+D3(BJ)": 0.49}, "in_r²SCAN+rVV10": {"each_atom's_nearest_in_the_slab_ang": ["Se 3.72"], "heights_over_the_clean_slab's_highest_atom_but_H_ang": [3.2], "largest_move_of_a_slab_atom_but_H_ang": 0.0, "bader_charge_e": 0.05, "atoms'_Hirshfeld_moments_muB": [2.7], "moment_of_the_cell_muB": 3.0, "highest_filled_and_lowest_empty_level_on_the_mesh_from_the_vacuum_eV": [-5.35, -3.6]}}, "free_atom's_unpaired_electrons": {"r²SCAN+rVV10": 3.0, "PBEsol": 3.0, "rev-vdW-DF2": 3.0, "HSE06+D3(BJ)": 3.0, "r²SCAN+rVV10 in VASP": 3.0}, "clean_slab_in_r²SCAN+rVV10": {"band_edges_from_the_vacuum_on_a_3x3_mesh_through_Gamma_eV": [-5.35, -3.64]}, "other_runs": "Those of the lone adatom, the clean slab and the other references are in this pair's record of two atoms, and each smaller cluster's in its own.", "run_times": ["relaxations with a learned potential, and not DFT, 5 runs (54 atoms): 1 to 28 s each on one shared H100.", "search for a cluster's structures on the learned potential PET-MAD-S v1.6.0 (54 atoms): 266 s on 8 vCPUs (AMD EPYC).", "search for a cluster's structures on the learned potential PET-OMat-S v1.0.0 (54 atoms): 211 s on 8 vCPUs (Intel Xeon).", "r²SCAN+rVV10 points of a first look at a cluster, in our DFT code, 11 runs (54 atoms): 86 to 349 s each on 8 vCPUs (AMD EPYC, AMD EPYC 9755).", "r²SCAN+rVV10 points of a first look at a cluster (first steps chosen on PET-MAD-S v1.6.0, corrected to them), in our DFT code, 7 runs (54 atoms): 107 to 229 s each on 8 vCPUs (AMD EPYC).", "r²SCAN+rVV10 points of a first look at a cluster (first steps chosen on PET-OMat-S v1.0.0, corrected to them), in our DFT code, 3 runs (54 atoms): 84 to 321 s each on 8 vCPUs (AMD EPYC, AMD EPYC 9755).", "r²SCAN+rVV10 points that relax a cluster, in our DFT code, 2 runs (54 atoms): 52 to 101 s each on 8 vCPUs (AMD EPYC).", "r²SCAN+rVV10 points that relax a cluster (first steps chosen on PET-MAD-S v1.6.0, corrected to them), in our DFT code, 2 runs (54 atoms): 90 to 415 s each on 8 vCPUs (AMD EPYC, Intel Xeon).", "r²SCAN+rVV10 points that relax a cluster, with the search for lower states (first steps chosen on PET-MAD-S v1.6.0, corrected to them), in our DFT code, 3 runs (54 atoms): 391 to 615 s each on 16 vCPUs (AMD EPYC, Intel Xeon).", "r²SCAN+rVV10 points that relax a cluster, with the search for lower states, in our DFT code (54 atoms): 1,532 s on 16 vCPUs (Intel Xeon).", "PBEsol points that relax a cluster, with the search for lower states (first steps chosen on PET-MAD-S v1.6.0, corrected to them), in our DFT code, 2 runs (54 atoms): 97 to 435 s each on 16 vCPUs (AMD EPYC, Intel Xeon).", "rev-vdW-DF2 points that relax a cluster, with the search for lower states (first steps chosen on PET-MAD-S v1.6.0, corrected to them), in our DFT code, 2 runs (54 atoms): 91 to 194 s each on 16 vCPUs (AMD EPYC).", "HSE06+D3(BJ) single point of a cluster on its slab, with the search for lower states, in our DFT code, 2 runs (54 atoms): 1,349 to 2,069 s each on 32 vCPUs (AMD EPYC, Intel Xeon).", "r²SCAN+rVV10 single points of a cluster lifted off its slab, with the search for lower states, in our DFT code, 2 runs (6 atoms): 70 to 384 s each on 8 vCPUs (AMD EPYC 9755, Intel Xeon)."]}